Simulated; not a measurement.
{"material": "I-42d AgInTe₂(001) on Pn-3m Ag₂O(100)", "family": "junctions of semiconductors and insulators", "design": {"substrate": "Ag2O", "film": "AgInTe2", "fit": 1}, "method": "One abrupt interface between two stoichiometric slabs in vacuum, at 0 K, with the film strained to the substrate. Indices are on the axes of each space group's standard setting. Each crystal was relaxed beforehand in r²SCAN+rVV10 in VASP. The learned potential PET-MAD ranked its faces and endings, and with D3 chose the arrangement, and but for magnetic metals and some other magnets set the film's thinning and inner displacements and each slab's far face, which DFT holds as they are. r²SCAN+rVV10 in our DFT code (PAW, 480 eV, dipole correction) relaxed up to 6 Å on each side of the interface, and the same atoms of each slab alone, for up to three pairs of endings. The values are those of the pair with the highest work of separation less the cost of its two cuts, which is the potential's less what the bare slabs gain in DFT. Band edges are those of the unstrained bulk crystals in HSE06, plus any spin–orbit shift from r²SCAN in VASP, lined up by the atoms' potentials in each slab's middle, and followed to the interface along any field there.", "check_against_measurements": {"summary": "The valence offsets were compared with published measurements on 103 pairs, whatever face was measured, and the conduction offsets on 40, many of them derived from measured gaps. They were 0.91 and 0.93 eV off (root mean square). Half of the valence offsets were within 0.38 eV, but 19 missed by over 1 eV, and the worst by 3.9 eV. Sorted afterwards, those with a face that is said to be made neutral by a partly filled plane, or with a warning of a field, did no better than predicting no change, and those with a gap of over 6 eV were about 1.2 eV off. The work and the dipole are unchecked. About a fifth of the library was added after this comparison: most of its magnets, ordered alloys and semimetals, every crystal of over 24 atoms, and those with Pr, Nd or a noble gas.", "properties": {"valence offset": {"bar": "missed, with a mean error in a change of 0.92 eV, against a bar of 0.35 and 1.76 for predicting no change", "least_change_taken_as_resolved": "0.95 eV"}, "conduction offset": {"bar": "missed, with a mean error in a change of 0.70 eV, against a bar of 0.35 and 1.42 for predicting no change", "least_change_taken_as_resolved": "0.95 eV"}}}, "known_limit": "Our DFT code often warns that a k-mesh, which is shifted off Γ, lacks the crystal's symmetry. For 107 bulk crystals with that warning, the HSE06 gaps were within 0.1 eV of VASP's. Its effect on the slabs is untested.", "warnings": ["Nothing tests how far the two crystals would react in time, or whether this interface could be grown. Other faces, endings or oxygen contents can give very different values."], "caution": "Some of these results are doubtful; see the notes after them.", "substrate": {"formula": "Ag2O", "space_group": "Pn-3m", "lattice_lengths_A": [4.729, 4.729, 4.729], "face": "(100)", "cells_in_the_ending": 1, "outer_planes_before_relaxing": "Ag, O at 1.2 Å, Ag₂ at 2.4 Å (the cut goes through a plane of Ag₂, and leaves it partly filled, with Ag)", "on_the_relaxed_bare_face": "each element's outermost atom lies at a depth of 0.0 Å for Ag and 0.0 Å for O", "hse06_gap_eV": 1.03, "r2scan_rvv10_gap_without_spin_orbit_coupling_eV": 0.24, "spin_orbit_coupling_included": true, "bare_ionisation_energy_eV": 6.33, "bare_electron_affinity_eV": 5.3}, "film": {"formula": "AgInTe2", "space_group": "I-42d", "lattice_lengths_A": [6.496, 6.496, 12.691], "face": "(001)", "cells_in_the_ending": 1, "outer_planes_before_relaxing": "Te, AgIn at 1.6 Å (the cut goes through a plane of Te₂, and leaves it partly filled, with Te)", "on_the_relaxed_bare_face": "each element's outermost atom lies at a depth of 0.0 Å for Te, 1.8 Å for Ag and 2.1 Å for In", "note": "The lattice lengths are the unstrained crystal's, and the bare levels the strained film's.", "hse06_gap_eV": 0.8, "r2scan_rvv10_gap_without_spin_orbit_coupling_eV": 0.55, "spin_orbit_coupling_included": true, "bare_ionisation_energy_eV": 5.73, "bare_electron_affinity_eV": 4.93}, "fit": "1 cell of AgInTe₂(001) on 2 of Ag₂O(100), with [010] along [011], in 44.7 Å² and 88 atoms; the film is strained by +2.9% and +2.9% in the plane and −4.5% along its normal", "values": {"valence_offset_eV": 0.07, "conduction_offset_eV": -0.16, "work_of_separation_J_per_m2": 1.3, "shortest_distance_across_A": 2.04, "interface_dipole_eV": -0.53, "alignment": "between types I and II, as the two valence edges are nearly level"}, "standard_errors": {}, "definitions": {"valence_offset_eV": "The film's valence edge less the substrate's.", "conduction_offset_eV": "The film's conduction edge less the substrate's.", "work_of_separation_J_per_m2": "The energy to part the interface into two relaxed slabs, with the film still strained.", "shortest_distance_across_A": "The shortest distance between an atom of the substrate and one of the film.", "interface_dipole_eV": "How far joining raises the film's levels against the substrate's, from where a common vacuum level puts them."}, "search": ["the learned potential PET-MAD, with D3's dispersion, relaxed 32 placings, and has a work of separation of 1.25 J/m² for this one", "Ag₂O ends, before relaxing and in one cell of its face, in Ag, O at 1.2 Å, Ag₂ at 2.4 Å (the cut goes through a plane of Ag₂, and leaves it partly filled, with Ag)", "AgInTe₂ ends, before relaxing and in one cell of its face, in Te, AgIn at 1.6 Å (the cut goes through a plane of Te₂, and leaves it partly filled, with Te)"], "other_endings": [], "bonding": "shortest distance across 2.04 Å (In–O, the film's atom first); contacts within 1.17 times their covalent radii and 0.7 Å of both atoms' shortest: In–O 2.2 per nm² at 2.04 Å, Ag–O 4.5 per nm² at 2.21–2.29 Å, Te–Ag 11.2 per nm² at 2.64–3.25 Å", "structure": {"cell_A": [[4.729, 4.729, 0.0], [-4.729, 4.729, 0.0], [0.0, 0.0, 57.6]], "symbols": "Ag O Ag Ag O Ag Ag O Ag Ag O Ag Ag O Ag Ag O Ag Ag O Ag Ag O Ag Ag O Ag Ag O Ag Ag O Ag Ag O Ag Ag O Ag Ag O Ag Ag O Ag Ag O Ag Ag O Ag Ag O Ag Ag O Ag Ag O Ag Te Ag In Te Te Ag In Te Te Ag In Te Te Ag In Te Te Ag In Te Te Ag In Te Te Ag In Te", "substrate_atoms": 60, "positions_from_the_learned_potential_A": [[-1.15, 5.9, 6.83], [2.06, 2.69, 7.06], [1.12, 1.4, 8.33], [3.35, 3.62, 8.33], [0.0, 0.01, 9.42], [-1.17, 5.9, 10.65], [1.18, 3.56, 10.63], [-2.36, 7.09, 11.83], [-3.55, 5.91, 13.01], [3.55, 3.55, 13.01], [0.0, 0.0, 14.19], [-1.18, 5.91, 15.37], [1.18, 3.55, 15.37], [-2.36, 7.09, 16.55], [-3.55, 5.91, 17.74], [3.55, 3.55, 17.74], [0.0, 0.0, 18.92], [-1.18, 5.91, 20.1], [1.18, 3.55, 20.1], [-2.36, 7.09, 21.28], [-3.55, 5.91, 22.47], [3.55, 3.55, 22.47], [0.0, 0.0, 23.65], [-1.38, 5.73, 24.77], [0.99, 3.3, 24.71], [1.91, 1.92, 25.9], [-4.07, 5.39, 26.96], [3.01, 3.25, 27.04], [4.2, 4.35, 28.26], [1.65, 1.67, 29.38], [-1.15, 1.17, 6.83], [-2.67, 2.69, 7.06], [1.12, 6.13, 8.33], [-1.38, 3.62, 8.33], [0.0, 4.74, 9.42], [-1.17, 1.18, 10.65], [-3.55, 3.56, 10.63], [2.36, 7.09, 11.83], [1.18, 5.91, 13.01], [-1.18, 3.55, 13.01], [0.0, 4.73, 14.19], [3.55, 5.91, 15.37], [-3.55, 3.55, 15.37], [2.36, 7.09, 16.55], [1.18, 5.91, 17.74], [-1.18, 3.55, 17.74], [0.0, 4.73, 18.92], [3.55, 5.91, 20.1], [-3.55, 3.55, 20.1], [2.36, 7.09, 21.28], [1.18, 5.91, 22.47], [-1.18, 3.55, 22.47], [0.0, 4.73, 23.65], [3.41, 5.86, 24.82], [1.14, 8.16, 24.84], [2.2, 6.93, 26.12], [0.85, 5.28, 26.76], [-1.48, 2.39, 27.95], [-0.41, 2.12, 29.8], [0.9, 8.09, 29.69], [-2.99, 4.53, 50.77], [-1.43, 3.38, 48.98], [0.21, 8.7, 48.67], [-0.39, 6.19, 47.61], [-0.43, 1.58, 47.25], [-2.59, 6.29, 45.9], [1.83, 6.24, 45.87], [-2.86, 3.92, 44.38], [1.88, 3.89, 44.38], [-0.49, 8.63, 42.86], [-0.49, 3.9, 42.86], [-0.51, 1.53, 41.35], [-0.48, 6.27, 41.34], [1.87, 6.27, 39.83], [-2.86, 6.27, 39.83], [1.87, 3.92, 38.32], [-2.85, 3.89, 38.32], [-0.49, 3.9, 36.8], [-0.49, 8.63, 36.8], [-0.51, 6.26, 35.29], [-0.48, 1.55, 35.29], [-2.85, 6.18, 33.78], [1.87, 6.25, 33.8], [-2.94, 3.86, 32.22], [2.0, 3.87, 32.29], [3.11, 4.89, 30.11], [-0.45, 3.78, 30.98], [-0.55, 5.74, 29.04]], "relaxed_positions_A": [[-1.15, 5.9, 6.83], [2.06, 2.69, 7.06], [1.12, 1.4, 8.33], [3.35, 3.62, 8.33], [0.0, 0.01, 9.42], [-1.17, 5.9, 10.65], [1.18, 3.56, 10.63], [-2.36, 7.09, 11.83], [-3.55, 5.91, 13.01], [3.55, 3.55, 13.01], [0.0, 0.0, 14.19], [-1.18, 5.91, 15.37], [1.18, 3.55, 15.37], [-2.36, 7.09, 16.55], [-3.55, 5.91, 17.74], [3.55, 3.55, 17.74], [0.0, 0.0, 18.92], [-1.18, 5.91, 20.1], [1.18, 3.55, 20.1], [-2.36, 7.09, 21.28], [-3.55, 5.91, 22.47], [3.55, 3.55, 22.47], [0.0, 0.0, 23.65], [-1.39, 5.73, 24.76], [0.96, 3.28, 24.71], [1.91, 1.92, 25.88], [-4.1, 5.39, 26.92], [2.99, 3.29, 27.0], [4.15, 4.4, 28.25], [1.65, 1.67, 29.32], [-1.15, 1.17, 6.83], [-2.67, 2.69, 7.06], [1.12, 6.13, 8.33], [-1.38, 3.62, 8.33], [0.0, 4.74, 9.42], [-1.17, 1.18, 10.65], [-3.55, 3.56, 10.63], [2.36, 7.09, 11.83], [1.18, 5.91, 13.01], [-1.18, 3.55, 13.01], [0.0, 4.73, 14.19], [3.55, 5.91, 15.37], [-3.55, 3.55, 15.37], [2.36, 7.09, 16.55], [1.18, 5.91, 17.74], [-1.18, 3.55, 17.74], [0.0, 4.73, 18.92], [3.55, 5.91, 20.1], [-3.55, 3.55, 20.1], [2.36, 7.09, 21.28], [1.18, 5.91, 22.47], [-1.18, 3.55, 22.47], [0.0, 4.73, 23.65], [3.37, 5.85, 24.8], [1.12, 8.14, 24.83], [2.16, 6.91, 26.12], [0.8, 5.23, 26.74], [-1.48, 2.41, 27.93], [-0.39, 2.16, 29.79], [0.96, 8.1, 29.58], [-2.97, 4.56, 50.77], [-1.41, 3.41, 48.97], [0.22, 8.73, 48.67], [-0.37, 6.21, 47.61], [-0.41, 1.61, 47.24], [-2.57, 6.32, 45.89], [1.84, 6.27, 45.87], [-2.85, 3.95, 44.38], [1.89, 3.92, 44.37], [-0.48, 8.66, 42.86], [-0.48, 3.93, 42.86], [-0.49, 1.56, 41.34], [-0.46, 6.3, 41.34], [1.89, 6.3, 39.83], [-2.84, 6.3, 39.83], [1.88, 3.95, 38.32], [-2.84, 3.92, 38.31], [-0.48, 3.93, 36.8], [-0.48, 8.66, 36.8], [-0.49, 6.29, 35.28], [-0.46, 1.57, 35.28], [-2.84, 6.17, 33.76], [1.88, 6.27, 33.76], [-2.96, 3.88, 32.17], [2.02, 3.88, 32.28], [3.2, 4.94, 30.17], [-0.44, 3.83, 30.96], [-0.53, 5.79, 29.02]], "largest_force_eV_per_A": 0.02}, "notes_on_the_results": {"warnings": ["Ag₂O's bare levels, and so the dipole, are those of its partly filled plane, and may be far from a real surface's. So may the line-up, where the crystals hardly bond.", "AgInTe₂'s bare levels, and so the dipole, are those of its partly filled plane, and may be far from a real surface's. So may the line-up, where the crystals hardly bond.", "The joined cell has rearranged, moving an atom of O in Ag₂O by 3.0 Å and an atom of Ag in AgInTe₂ by 1.6 Å, and another search could end elsewhere.", "The crystals have begun to react or mix, and the values include that. These atoms have lost at least half of their shortest bonds to their own crystal, and are bonded to the other: 1 Ag of Ag₂O (from O to Te), 1 Ag of AgInTe₂ (from Te to O) and 1 Te of AgInTe₂ (from Ag to Ag).", "Alone, the slab of Ag₂O has rearranged, moving an atom of Ag by 2.0 Å. Its bare levels are that slab's, and the work is measured against it."]}, "run_times": ["structure search with the learned potential PET-MAD and D3 (88 atoms): 214 s on 16 vCPUs (Intel Xeon).", "r²SCAN+rVV10 potentials and edges of a bulk crystal in our DFT code, 2 runs (6 to 8 atoms): 4 to 6 s each on 16 vCPUs (AMD EPYC).", "HSE06 band edges of a bulk crystal in our DFT code, 2 runs (6 to 8 atoms): 6 to 16 s each on 16 vCPUs (AMD EPYC).", "r²SCAN+rVV10 relaxation of a slab in our DFT code, 3 runs (28 to 88 atoms): 108 to 707 s each on 16 vCPUs (Intel Xeon).", "r²SCAN+rVV10 single point of a slab in our DFT code, 3 runs (28 to 88 atoms): 45 to 134 s each on 16 vCPUs (AMD EPYC, Intel Xeon)."]}